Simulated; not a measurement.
{"subject": "Diffusion of the Si vacancy along the coincidence interface of Si-terminated CoSi2(111) with Ti(0001)", "series": ["Vacancies, alone or with a guest, diffusing along the coincidence interface of Si-terminated CoSi2(111) with Ti(0001), in which the moving element changes", "Diffusion of the Si vacancy along interfaces of CoSi2 (fluorite), in which the liner or cap changes"], "method": "Plane-wave PAW r²SCAN, at a cutoff of 510 eV, with no spin–orbit coupling, zero-point energy, tunnelling or entropy. The periodic cell has 153 sites and one defect, 9.9 Å from its images. Its size is fixed, as are the atoms at its second interface, 15.2 Å away through the CoSi2 and 9.3 Å on the other side. The perfect crystal's cell has 96 sites, and meshes that are about as dense. The perfect crystal's lowest form was also relaxed in r²SCAN in a cell of 324 sites. That changes its lowest energy by -0.12 eV in r²SCAN, and the segregation energies count from there. PBEsol and RPBE take r²SCAN's change. The perfect crystal's barriers are still the smaller cell's. A learned potential proposed the defect's forms and the hops between them, some of several atoms at once, from 4.5 Å into the CoSi2, where heights are negative, to 1.0 Å beyond the interface. An optimiser of ours then relaxed on r²SCAN's forces the forms that might be lowest, and the forms and saddles of the lowest routes, aiming at 0.03 eV/Å, on 4 k-points and with a Gaussian smearing of 0.25 eV. Those runs had no spin. Hops in which atoms pass from site to site in a ring round the cell, or that take an antisite about half its width from the rest of the defect, were left out. Each relaxed hop was traced from end to end, in steps that move no atom by more than about 1 Å, so a short one may have no points but its ends and its top. No frequencies were calculated. Each energy is a single point on 30 k-points, with a search for lower electronic states, extrapolated from a smearing of 0.15 eV. There the program solves a few k-points and interpolates to the rest, and the search's trials take a coarser mesh. The other methods are such single points on r²SCAN's deciding structures, on 30 k-points, scaled to their own volume of CoSi2: PBEsol (390 eV, lengths × 0.9993) and RPBE (390 eV, lengths × 1.0144). Lengths, charges and moments are r²SCAN's. A route is a chain of hops that carries the defect on without end, at least partly along the named direction, and its migration barrier is its highest point over that defect's lowest form. Either element could hop into the vacancy, making antisites near it (up to three in the search's starts), so the defect is any such group that lacks one Si atom, and it travels whole. Routes that need a second vacancy are left out. The clean interface has the crystal's composition, and a strongly bound defect may mean that a real one doesn't. Each migration barrier counts from the lowest state in its own cell, so where the interface binds the mover it can have a higher one than the crystal and still carry more.", "known_errors": "In random cases without a gap, a second search, twice as hard and on another potential, changed the easiest direction's value by 0.03 eV on average (2% of the mean value), and by over 0.1 eV in 4 of 32, and the other direction's by 0.02 eV on average (1% of the mean value), and by over 0.1 eV in 3 of 32. In tests, mostly of metals' grain boundaries, a new search in a cell of about twice the area changed the easiest direction's value by 0.15 eV on average (8% of the mean value), and by over 0.1 eV in 7 of 12, and the other direction's by 0.13 eV on average (6% of the mean value), and by over 0.1 eV in 3 of 11. One ordered boundary or interface at 0 K isn't a real one, which is more disordered and has many routes. ", "lab_check": "This sort missed its lab check, of activation energies along wires' interfaces. Differences between liners or caps were off by 0.39 eV, or 128% of their measured size. Real liners and caps are often amorphous, and ours are crystals.", "clean_interface": {"method": "r²SCAN", "surface_cells_of_wire_and_partner": [7, 12], "angle_between_their_shortest_lattice_vectors_deg": 10.9, "wire_strain_percent": 0, "partner_principal_strains_percent": [-2.2, -2.2], "wire_thickness_A": 15.2, "partner_thickness_A": 9.3, "wire_atoms_in_a_full_layer": 21, "wire_atoms_added_at_the_interface": 0, "wires_outer_layers": [{"atoms": 21, "spacing_from_the_partners_first_layer_A": 2.54}], "pairs_across_the_interface": {"Co-Ti": {"shortest_A": 2.64, "within_3.43_A": {"pairs_per_nm2": 22.2, "mean_A": 2.83}}, "Si-Ti": {"shortest_A": 2.46, "within_3.25_A": {"pairs_per_nm2": 37.4, "mean_A": 2.69}}}, "a_layer_of_the_wire": "It has 3 planes, over which its values are means. The outermost plane is 1.81 Å from the partner's first layer.", "work_of_separation_J_m2": 4.07, "work_of_parting_one_layer_within_the_wire_J_m2": 3.36, "partner": "Every layer of it has distorted, by 0.51 to 0.93 Å.", "doubts": ["Some of these results are doubtful; see the notes after them."], "found_by": "learned potentials' searches over translations and the number of the wire's formula units, with the lowest forms relaxed in r²SCAN. The orientation and termination were chosen, and the interface was kept sharp.", "notes_on_the_results": {"doubts": ["It has an electronic state 0.18 eV a cell below the one in which it was relaxed."]}}, "doubts": ["Some of these results are doubtful; see the notes after them."], "in_the_perfect_crystal": [{"defect": "the Si vacancy", "searched": {"PET-MAD": {"starts": 70, "forms": 35, "paths": 66}, "r²SCAN": {"forms": 8, "paths": 1, "further_tops_looked_at": 3}}, "forms": [{"form": "A", "emptiest_Si_site_before_it_was_emptied": {"neighbours_A": {"Co": [2.3, 2.3, 2.3, 2.3], "Si": [2.66, 2.66, 2.66, 2.66, 2.66, 2.66]}, "next_atom_beyond_those_A": 3.76, "Voronoi_volume_A3": 13.5}, "nearest_atom_to_that_site_now_A": 2.15, "over_the_lowest_form_eV": {"r²SCAN": 0.0}}, {"form": "B", "antisites": ["Co on Si, 2.3 Å from the empty site"], "element_of_the_empty_site": "Co", "emptiest_Co_site_before_it_was_emptied": {"neighbours_A": {"Si": [2.3, 2.3, 2.3, 2.3, 2.3, 2.3, 2.3, 2.3]}, "next_atom_beyond_those_A": 3.76, "Voronoi_volume_A3": 10.6}, "nearest_atom_to_that_site_now_A": 2.14, "over_the_lowest_form_eV": {"r²SCAN": 0.69}}, {"form": "C", "atoms_between_sites": ["Co"], "element_of_the_empty_site": "Co", "emptiest_Co_site_before_it_was_emptied": {"neighbours_A": {"Si": [2.3, 2.3, 2.3, 2.3, 2.3, 2.3, 2.3, 2.3]}, "next_atom_beyond_those_A": 3.76, "Voronoi_volume_A3": 10.6}, "nearest_atom_to_that_site_now_A": 2.27, "host_atoms_well_off_their_sites": 1, "over_the_lowest_form_eV": {"r²SCAN": 0.75}}, {"form": "D", "antisites": ["Co on Si, 4.4 Å from the empty site"], "element_of_the_empty_site": "Co", "emptiest_Co_site_before_it_was_emptied": {"neighbours_A": {"Si": [2.3, 2.3, 2.3, 2.3, 2.3, 2.3, 2.3, 2.3]}, "next_atom_beyond_those_A": 3.76, "Voronoi_volume_A3": 10.6}, "nearest_atom_to_that_site_now_A": 2.28, "over_the_lowest_form_eV": {"r²SCAN": 0.75}}, {"form": "E", "atoms_between_sites": ["Co"], "element_of_the_empty_site": "Co", "emptiest_Co_site_before_it_was_emptied": {"neighbours_A": {"Si": [2.3, 2.3, 2.3, 2.3, 2.3, 2.3, 2.3, 2.3]}, "next_atom_beyond_those_A": 3.76, "Voronoi_volume_A3": 10.6}, "nearest_atom_to_that_site_now_A": 2.23, "host_atoms_well_off_their_sites": 1, "over_the_lowest_form_eV": {"r²SCAN": 1.16}}, {"form": "F", "antisites": ["Co on Si, 4.6 Å from the empty site", "Si on Co, 2.3 Å from the empty site"], "element_of_the_empty_site": "Si", "emptiest_Si_site_before_it_was_emptied": {"neighbours_A": {"Co": [2.3, 2.3, 2.3, 2.3], "Si": [2.66, 2.66, 2.66, 2.66, 2.66, 2.66]}, "next_atom_beyond_those_A": 3.76, "Voronoi_volume_A3": 13.5}, "nearest_atom_to_that_site_now_A": 1.99, "over_the_lowest_form_eV": {"r²SCAN": 1.93}}, {"form": "G", "emptiest_Si_site_before_it_was_emptied": {"neighbours_A": {"Co": [2.3, 2.3, 2.3, 2.3], "Si": [2.66, 2.66, 2.66, 2.66, 2.66, 2.66]}, "next_atom_beyond_those_A": 3.76, "Voronoi_volume_A3": 13.5}, "nearest_atom_to_that_site_now_A": 2.07, "host_atoms_well_off_their_sites": 1, "over_the_lowest_form_eV": {"r²SCAN": 2.36}}, {"form": "H", "antisites": ["Co on Si, 3.8 Å from the empty site", "Si on Co, 4.4 Å from the empty site"], "element_of_the_empty_site": "Si", "emptiest_Si_site_before_it_was_emptied": {"neighbours_A": {"Co": [2.3, 2.3, 2.3, 2.3], "Si": [2.66, 2.66, 2.66, 2.66, 2.66, 2.66]}, "next_atom_beyond_those_A": 3.76, "Voronoi_volume_A3": 13.5}, "nearest_atom_to_that_site_now_A": 2.13, "over_the_lowest_form_eV": {"r²SCAN": 2.61}}], "main_hops": [{"hop": 1, "between_forms": ["A", "A"], "atoms_that_move_A": [["Si", 2.74]], "Si_at_the_top": {"neighbours_A": {"Co": [2.1, 2.1]}, "next_atom_beyond_those_A": 2.74, "Voronoi_volume_A3": 15.8, "Bader_charge_e": 0.88}, "top_over_its_two_ends_eV": {"r²SCAN": [1.91, 1.91]}, "top_over_the_lowest_form_eV": {"r²SCAN": 1.91}}], "lowest_route_in_any_direction": {"hops_in_a_repeat": 2, "repeat_A": 3.76, "highest_hop": 1, "migration_barrier_eV": {"r²SCAN": 1.91, "PBEsol": 1.73, "RPBE": 1.64}}}], "at_the_interface": [{"defect": "the Si vacancy", "searched": {"PET-MAD": {"starts": 792, "paths": 1368}, "r²SCAN": {"paths": 16, "further_tops_looked_at": 28}}, "main_hops": [{"hop": 1, "between_forms": ["L", "D"], "atoms_that_move_A": [["Ti", 1.42], ["Ti", 1.17], ["Ti", 1.17], ["Ti", 1.13], ["Ti", 0.99], ["Si", 0.87], ["Si", 0.86], ["Ti", 0.85]], "Ti_at_the_top": {"height_A": 4.02, "neighbours_A": {"Ti": [2.59, 2.72, 2.75, 2.78, 2.82, 2.83, 2.87, 2.87, 2.92, 3.01, 3.21]}, "next_atom_beyond_those_A": 3.7, "Voronoi_volume_A3": 16.8, "moment_muB": -0.03}, "top_over_its_two_ends_eV": {"r²SCAN": [0.2, 0.9]}, "top_over_the_lowest_form_eV": {"r²SCAN": 1.37}}, {"hop": 2, "between_forms": ["L", "D"], "atoms_that_move_A": [["Ti", 1.2], ["Ti", 1.2], ["Ti", 1.09], ["Ti", 1.09], ["Ti", 1.04], ["Si", 0.91], ["Ti", 0.9], ["Ti", 0.85], ["Si", 0.83]], "Ti_at_the_top": {"height_A": 0.42, "neighbours_A": {"Ti": [2.44, 2.79, 2.88, 2.94, 2.95], "Si": [2.52, 2.6, 2.95], "Co": [2.56, 2.99]}, "next_atom_beyond_those_A": 3.11, "Voronoi_volume_A3": 15.8, "moment_muB": 0.32}, "top_over_its_two_ends_eV": {"r²SCAN": [0.21, 0.9]}, "top_over_the_lowest_form_eV": {"r²SCAN": 1.37}}, {"hop": 3, "between_forms": ["K", "I"], "atoms_that_move_A": [["Si", 2.62], ["Ti", 0.81]], "Si_at_the_top": {"height_A": -1.63, "neighbours_A": {"Co": [2.2, 2.23, 2.37], "Si": [2.47, 2.69], "Ti": [2.48, 2.56, 2.61]}, "next_atom_beyond_those_A": 2.96, "Voronoi_volume_A3": 13.4, "moment_muB": 0.01}, "top": "A saddle that converged only to 0.11 eV/Å.", "top_over_its_two_ends_eV": {"r²SCAN": [0.52, 0.62]}, "top_over_the_lowest_form_eV": {"r²SCAN": 1.42}}, {"hop": 4, "between_forms": ["J", "I"], "atoms_that_move_A": [["Si", 2.86], ["Si", 2.39]], "Si_at_the_top": {"height_A": -2.52, "neighbours_A": {"Co": [2.25, 2.3, 2.33, 2.33], "Si": [2.53, 2.58, 2.64, 2.68, 2.74, 2.79], "Ti": [2.69]}, "next_atom_beyond_those_A": 3.6, "Voronoi_volume_A3": 12.6, "moment_muB": -0.0}, "top_over_its_two_ends_eV": {"r²SCAN": [0.73, 0.81]}, "top_over_the_lowest_form_eV": {"r²SCAN": 1.6}}], "lowest_route_along_[-101]": {"highest_hop": 4, "migration_barrier_eV": {"r²SCAN": 1.6, "PBEsol": 1.38, "RPBE": 1.35}}, "lowest_route_along_[1-21]": {"highest_hop": 4, "migration_barrier_eV": {"r²SCAN": 1.6, "PBEsol": 1.38, "RPBE": 1.35}}}], "result": {"in the perfect crystal": {"migration_barrier_eV": {"r²SCAN": 1.91, "PBEsol": 1.73, "RPBE": 1.64}}, "along [-101]": {"migration_barrier_eV": {"r²SCAN": 1.6, "PBEsol": 1.38, "RPBE": 1.35}}, "along [1-21]": {"migration_barrier_eV": {"r²SCAN": 1.6, "PBEsol": 1.38, "RPBE": 1.35}}, "easiest_top_over_the_lowest_state_in_the_perfect_crystal_eV": {"r²SCAN": 0.8, "PBEsol": 0.72, "RPBE": 0.86}, "with_the_segregation_energy_counted": {"about": "That difference plus the segregation energy is the change in the activation energy of the flux that this defect carries, while it's dilute and in equilibrium with the perfect crystal. A strongly bound one soon fills its sites, and then gains less. Another defect may carry more."}, "log10_rates": {"about": "The common logarithm of (kT/h) exp(−E/kT), per second, with that migration barrier as E. The prefactor is assumed, and entropies and correlation are left out, so it may be off by a few powers of ten. It's for a defect that is already there.", "at_100_C": {"easiest direction": {"r²SCAN": -8.7, "PBEsol": -5.7, "RPBE": -5.3, "spread": 3.4}, "perfect crystal": {"r²SCAN": -12.9, "PBEsol": -10.5, "RPBE": -9.3, "spread": 3.6}}, "at_400_C": {"easiest direction": {"r²SCAN": 1.2, "PBEsol": 2.8, "RPBE": 3.0, "spread": 1.8}, "perfect crystal": {"r²SCAN": -1.2, "PBEsol": 0.2, "RPBE": 0.9, "spread": 2.1}}}}, "structures": {"of": "the Si vacancy, at the interface, relaxed in r²SCAN", "cell_A": [[9.3964, 3.255, 0.0], [-7.5171, 6.51, 0.0], [0.0, 0.0, 24.5495]], "interface_at_z_A": 12.27, "symbols": "Co Co Co Co Co Co Co Ti Ti Ti Ti Ti Ti Ti Ti Ti Ti Ti Ti Si Si Si Si Si Si Si Si Si Si Si Si Si Si Co Co Co Co Co Co Co Co Co Co Co Co Co Co Co Co Co Co Co Co Co Co Co Co Co Co Co Co Ti Ti Ti Ti Ti Ti Ti Ti Ti Ti Ti Ti Ti Ti Ti Ti Ti Ti Ti Ti Ti Ti Ti Ti Ti Ti Ti Ti Ti Ti Ti Ti Ti Ti Ti Ti Si Si Si Si Si Si Si Si Si Si Si Si Si Si Si Si Si Si Si Si Si Si Si Si Si Si Si Si Si Si Si Si Si Si Si Si Si Si Si Si Si Si Si Si Si Si Si Si Si Si Si Si Si Si Si", "lowest_form_A": [[-0.02, 8.79, 22.92], [5.71, 5.49, 22.81], [-5.71, 5.36, 22.92], [0.1, 2.15, 22.92], [-1.88, 5.43, 22.82], [3.78, 2.09, 22.81], [1.8, 5.47, 22.81], [1.88, 1.01, 20.95], [-2.58, 3.98, 19.99], [-2.79, 6.77, 19.99], [3.94, 2.81, 20.15], [0.18, 2.94, 20.34], [-0.26, 5.55, 19.99], [-0.75, 8.46, 20.34], [2.34, 4.96, 20.15], [1.81, 7.65, 20.95], [7.6, 4.39, 20.95], [5.0, 5.27, 20.15], [-5.06, 4.9, 20.34], [0.0, 0.01, 22.32], [-1.72, 3.3, 22.28], [-3.8, 6.37, 22.28], [1.96, 3.3, 22.22], [-0.1, 6.63, 22.28], [5.57, 3.31, 22.22], [3.75, 6.43, 22.22], [7.54, 4.41, 23.76], [-3.76, 4.34, 23.73], [1.92, 1.04, 23.76], [0.01, 4.34, 23.73], [-1.88, 7.61, 23.73], [3.76, 4.35, 23.66], [1.82, 7.59, 23.76], [1.88, 7.61, 1.46], [7.53, 4.4, 1.46], [-3.74, 4.37, 1.44], [1.91, 1.11, 1.46], [0.01, 4.38, 1.44], [-1.87, 7.63, 1.45], [3.77, 4.37, 1.38], [3.79, 6.58, 4.51], [0.03, 0.06, 4.51], [-1.85, 3.33, 4.52], [-3.73, 6.58, 4.53], [1.92, 3.32, 4.51], [0.03, 6.59, 4.53], [5.66, 3.33, 4.52], [5.7, 5.55, 7.61], [-5.6, 5.52, 7.6], [0.02, 2.26, 7.57], [-1.83, 5.55, 7.58], [3.81, 2.27, 7.61], [1.92, 5.53, 7.58], [0.03, 8.8, 7.62], [7.51, 4.47, 10.88], [-3.71, 4.57, 10.73], [1.92, 1.23, 10.68], [0.03, 4.43, 10.66], [-1.74, 7.7, 10.81], [3.83, 4.52, 10.65], [1.93, 7.8, 10.73], [-5.33, 5.5, 12.77], [-0.57, 2.75, 12.3], [-1.89, 5.42, 12.64], [4.88, 1.69, 13.43], [2.12, 1.76, 13.24], [0.98, 4.53, 13.4], [0.01, 8.58, 12.61], [3.76, 4.39, 13.26], [2.13, 6.89, 13.38], [-0.11, 0.3, 14.13], [6.85, 4.35, 13.56], [5.81, 6.25, 12.56], [1.86, 0.44, 15.69], [-1.92, 3.62, 14.98], [-3.19, 6.11, 15.13], [3.34, 2.77, 15.57], [0.6, 2.79, 15.45], [-0.44, 6.1, 15.18], [6.67, 2.2, 15.42], [2.59, 5.39, 15.61], [1.83, 7.99, 15.87], [8.39, 3.99, 16.46], [5.47, 4.67, 15.72], [4.5, 7.23, 15.06], [-4.67, 6.07, 18.0], [-1.21, 2.6, 18.04], [-1.96, 5.28, 17.56], [-2.73, 7.93, 17.4], [1.76, 2.12, 18.11], [0.78, 4.71, 17.51], [0.0, 7.44, 17.83], [3.69, 4.33, 17.89], [2.69, 7.04, 18.29], [-0.02, -0.02, 19.0], [6.36, 3.66, 18.2], [-4.0, 3.33, 17.58], [-5.63, 5.43, 0.69], [0.04, 2.2, 0.69], [-1.87, 5.46, 0.64], [3.78, 2.19, 0.64], [1.88, 5.46, 0.64], [-0.0, 8.73, 0.69], [5.66, 5.47, 0.64], [0.02, 0.04, 2.22], [-1.86, 3.31, 2.22], [-3.73, 6.54, 2.23], [1.9, 3.3, 2.21], [0.0, 6.55, 2.23], [5.65, 3.3, 2.22], [3.78, 6.54, 2.21], [-3.73, 4.41, 3.75], [1.91, 1.15, 3.76], [0.03, 4.41, 3.75], [-1.86, 7.67, 3.75], [3.79, 4.41, 3.72], [1.91, 7.66, 3.76], [7.55, 4.41, 3.76], [-5.61, 5.49, 5.29], [0.03, 2.24, 5.28], [-1.85, 5.5, 5.28], [3.79, 2.25, 5.3], [1.91, 5.5, 5.28], [0.03, 8.76, 5.3], [5.67, 5.5, 5.3], [-1.84, 3.37, 6.81], [-3.72, 6.62, 6.82], [1.92, 3.35, 6.82], [0.04, 6.63, 6.82], [5.68, 3.37, 6.82], [3.81, 6.61, 6.82], [0.04, 0.09, 6.81], [-3.7, 4.47, 8.38], [1.92, 1.2, 8.36], [0.03, 4.43, 8.35], [-1.82, 7.7, 8.43], [3.81, 4.46, 8.34], [1.91, 7.72, 8.39], [7.55, 4.45, 8.43], [0.01, 2.27, 9.81], [-1.82, 5.54, 9.86], [3.85, 2.31, 9.88], [1.91, 5.56, 9.83], [0.05, 8.84, 9.88], [5.75, 5.6, 9.87], [-5.61, 5.59, 9.85], [-3.68, 6.81, 11.38], [1.96, 3.42, 11.28], [0.2, 6.46, 11.42], [5.6, 3.41, 11.46], [3.72, 6.65, 11.25], [0.11, 0.2, 11.52]], "top_of_the_easiest_route_A": [[-0.02, 8.79, 22.92], [5.71, 5.49, 22.81], [-5.71, 5.36, 22.92], [0.1, 2.15, 22.92], [-1.88, 5.43, 22.82], [3.78, 2.09, 22.81], [1.8, 5.47, 22.81], [1.88, 1.01, 20.95], [-2.58, 3.98, 19.99], [-2.79, 6.77, 19.99], [3.94, 2.81, 20.15], [0.18, 2.94, 20.34], [-0.26, 5.55, 19.99], [-0.75, 8.46, 20.34], [2.34, 4.96, 20.15], [1.81, 7.65, 20.95], [7.6, 4.39, 20.95], [5.0, 5.27, 20.15], [-5.06, 4.9, 20.34], [0.0, 0.01, 22.32], [-1.72, 3.3, 22.28], [-3.8, 6.37, 22.28], [1.96, 3.3, 22.22], [-0.1, 6.63, 22.28], [5.57, 3.31, 22.22], [3.75, 6.43, 22.22], [7.54, 4.41, 23.76], [-3.76, 4.34, 23.73], [1.92, 1.04, 23.76], [0.01, 4.34, 23.73], [-1.88, 7.61, 23.73], [3.76, 4.35, 23.66], [1.82, 7.59, 23.76], [1.86, 7.57, 1.45], [7.51, 4.35, 1.45], [-3.75, 4.34, 1.44], [1.9, 1.07, 1.46], [0.0, 4.33, 1.44], [-1.89, 7.58, 1.44], [3.75, 4.34, 1.37], [3.74, 6.49, 4.5], [0.0, -0.02, 4.49], [-1.88, 3.22, 4.5], [-3.76, 6.5, 4.56], [1.9, 3.22, 4.55], [-0.01, 6.47, 4.49], [5.62, 3.23, 4.5], [5.59, 5.4, 7.54], [-5.68, 5.42, 7.58], [-0.01, 2.12, 7.58], [-1.9, 5.32, 7.54], [3.85, 2.18, 7.73], [1.82, 5.37, 7.61], [0.02, 8.6, 7.5], [7.35, 4.19, 10.55], [-3.93, 4.35, 10.68], [1.68, 1.05, 10.84], [-0.2, 4.17, 10.79], [-1.78, 7.31, 10.6], [3.62, 4.28, 10.75], [1.85, 7.53, 10.74], [-5.43, 5.54, 12.54], [-0.59, 2.12, 12.69], [-2.14, 5.62, 12.63], [4.04, 2.02, 12.44], [1.75, 1.61, 13.7], [0.46, 4.67, 13.42], [-0.53, 8.58, 12.38], [3.22, 4.59, 13.48], [1.8, 7.0, 13.34], [-0.34, -0.34, 14.1], [5.73, 4.39, 12.34], [5.44, 6.67, 13.48], [0.86, 0.75, 16.33], [-2.21, 4.33, 15.19], [-3.69, 6.7, 15.09], [2.84, 2.92, 15.75], [0.17, 3.17, 15.48], [-0.78, 6.72, 15.01], [5.43, 2.7, 14.75], [1.9, 5.8, 15.81], [0.96, 8.59, 16.45], [7.42, 4.72, 15.33], [4.73, 5.06, 15.65], [3.73, 7.94, 15.39], [-4.61, 6.07, 17.82], [-1.14, 2.53, 17.88], [-1.8, 5.42, 17.63], [-2.58, 8.17, 17.34], [1.98, 2.03, 18.39], [0.86, 4.36, 17.84], [0.15, 7.26, 18.08], [3.73, 4.33, 17.92], [2.89, 7.18, 18.1], [0.0, -0.05, 19.02], [6.53, 3.83, 18.1], [-3.83, 3.46, 17.5], [-5.64, 5.4, 0.69], [0.03, 2.17, 0.69], [-1.88, 5.42, 0.64], [3.77, 2.16, 0.64], [1.87, 5.42, 0.64], [-0.02, 8.69, 0.68], [5.64, 5.43, 0.64], [0.0, -0.01, 2.2], [-1.88, 3.26, 2.21], [-3.75, 6.5, 2.24], [1.89, 3.25, 2.23], [-0.01, 6.49, 2.2], [5.63, 3.25, 2.2], [3.76, 6.5, 2.2], [-3.77, 4.33, 3.75], [1.89, 1.06, 3.75], [0.02, 4.3, 3.75], [-1.89, 7.57, 3.74], [3.75, 4.32, 3.71], [1.87, 7.58, 3.74], [7.51, 4.31, 3.74], [-5.65, 5.4, 5.28], [0.0, 2.14, 5.28], [-1.89, 5.38, 5.25], [3.77, 2.15, 5.36], [1.87, 5.39, 5.29], [-0.0, 8.65, 5.23], [5.62, 5.4, 5.25], [-1.9, 3.18, 6.78], [-3.78, 6.51, 6.86], [1.9, 3.19, 6.86], [-0.03, 6.43, 6.77], [5.66, 3.23, 6.78], [3.7, 6.49, 6.8], [-0.01, -0.03, 6.78], [-3.82, 4.3, 8.33], [1.89, 1.08, 8.47], [-0.04, 4.25, 8.39], [-1.82, 7.47, 8.28], [3.69, 4.34, 8.37], [1.87, 7.52, 8.36], [7.48, 4.28, 8.27], [-0.1, 2.07, 9.86], [-1.95, 5.24, 9.78], [1.78, 5.31, 9.89], [0.01, 8.55, 9.75], [5.49, 5.41, 9.78], [-5.78, 5.4, 9.82], [-2.2, 3.19, 11.3], [-3.82, 6.59, 10.92], [1.76, 3.21, 11.57], [0.08, 6.3, 11.39], [4.88, 2.69, 10.04], [3.71, 6.37, 11.5], [-0.18, -0.1, 11.43]]}, "notes_on_the_results": {"doubts": ["For the Si vacancy, at the interface: the host can rebuild around it into a structure that is 0.93 eV lower in r²SCAN, at the relaxations' settings. That was set aside, so its forms here are only metastable, and a route through rebuilt ones might have a lower top.", "For the Si vacancy, at the interface: in r²SCAN, the cell without the defect is magnetic, which may be an artefact.", "For the Si vacancy, at the interface: the final single point at its lowest form is magnetic, which lowers it by 0.26 eV in r²SCAN, and it wasn't relaxed in that state.", "For the Si vacancy, at the interface: the final single point at its highest point along [-101] is magnetic, which lowers it by 0.27 eV in r²SCAN, and it wasn't relaxed in that state.", "For the Si vacancy, at the interface: the final single point at its highest point along [1-21] is magnetic, which lowers it by 0.27 eV in r²SCAN, and it wasn't relaxed in that state."]}, "run_times": ["search for forms and paths on the learned potential PET-MAD (152 atoms): 13,977 s on 16 vCPUs (AMD EPYC).", "r²SCAN relaxations of forms, paths and saddles in the DFT code, 69 runs (95 to 152 atoms): 173 to 14,735 s each on 8 vCPUs (AMD EPYC, Intel Xeon).", "search for forms and paths on the learned potential PET-MAD, 21 runs (95 to 152 atoms): 2 to 3,802 s each on 8 vCPUs (AMD EPYC, Intel Xeon).", "r²SCAN single point, with a search for lower electronic states, in the DFT code, 18 runs (152 to 324 atoms): 81 to 471 s each on one H100.", "PBEsol stresses of the perfect crystal, for its lattice, in the DFT code (3 atoms): 6 s on 16 vCPUs (AMD EPYC).", "PBEsol single point, with a search for lower electronic states, in the DFT code, 2 runs (152 atoms): 27 to 34 s each on one H100.", "RPBE stresses of the perfect crystal, for its lattice, in the DFT code (3 atoms): 6 s on 16 vCPUs (AMD EPYC).", "RPBE single point, with a search for lower electronic states, in the DFT code, 2 runs (152 atoms): 37 to 42 s each on one H100.", "r²SCAN single point, with a search for lower electronic states, in the DFT code, 5 runs (95 to 153 atoms): 28 to 238 s each on one H200.", "PBEsol single point, with a search for lower electronic states, in the DFT code (153 atoms): 509 s on 16 vCPUs (AMD EPYC).", "RPBE single point, with a search for lower electronic states, in the DFT code (153 atoms): 540 s on 16 vCPUs (AMD EPYC).", "r²SCAN single point, with a search for lower electronic states, in the DFT code, 7 runs (95 to 96 atoms): 327 to 537 s each on 8 vCPUs (AMD EPYC).", "r²SCAN single point, with a search for lower electronic states, in the DFT code, in which at least one calculation stopped for want of memory, 4 runs (95 atoms): 444 to 504 s each on 8 vCPUs (AMD EPYC).", "PBEsol single point, with a search for lower electronic states, in the DFT code, 3 runs (95 to 96 atoms): 125 to 149 s each on 8 vCPUs (AMD EPYC).", "RPBE single point, with a search for lower electronic states, in the DFT code, 3 runs (95 to 96 atoms): 136 to 151 s each on 8 vCPUs (AMD EPYC).", "r²SCAN relaxation (95 atoms): 125 s on 8 vCPUs (Intel Xeon).", "r²SCAN relaxation (323 atoms): 18 s on one H100."]}